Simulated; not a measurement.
{"property": "segregation of a dopant, solute or vacancy to a planar fault", "host": "Ta", "host_structure": "bcc", "fault": "coherent twin boundary on (1 1 2)", "guest": "La on a site of Ta", "series": ["Guests on sites of Ta at the coherent twin boundary on (1 1 2) in bcc Ta"], "definition": "A segregation energy is that of the cell with the guest at a site, less that with it at the reference, 8.8 Å from the fault's middle. A negative one means that the fault binds the guest. The crystal is mirrored across the boundary. As the clean fault relaxed, its two sides moved 0.5 Å sideways from the ideal structure's.", "method": "r²SCAN, with plane waves and PAW, in a fixed periodic cell of 156 sites, in which the faults lie 18 Å apart and the guest 9.3 Å from its images. The learned potential PET-MAD, which knows no charge, relaxed 15 starts, with the guest or its neighbours pushed off each site. r²SCAN relaxed every atom, from each ideal site, keeping each start's symmetry, with each grain's centre held sideways. The plane waves faded out smoothly about a cutoff of 330 eV, with Gaussian smearing of 0.2 eV, and energies are taken to zero width. It was relaxed on 4×4×1 k-points, and its energy is on 7×6×2 (generalised). The DFT code's search for lower electronic states ran on each final structure, on the coarser mesh, and included magnetic ones. PBEsol and RPBE repeated the main sites as single points on r²SCAN's structures, at 300 and 300 eV. The structures were scaled by 0.993 for PBEsol and 1.010 for RPBE, which brings the pure host to that functional's own volume. There is no spin–orbit coupling, and no vibration or temperature. Neighbours are listed out to 3.49 Å, or to 1.22 times the nearest one's distance if that is more.", "known_errors": "These segregation energies haven't been checked against measurements. Wider or longer cells, or denser k-meshes, moved the energies of ten substitutional solutes in nonmagnetic elemental metals by 0.005 eV (5%) on average, and at most by 0.02. Larger cells weren't tried in compounds. A search with three times the starts and no symmetry changed one of 13 cases drawn at random, none of them an interstitial, by over 0.01 eV. That was Ni in TiN, by 0.06, which can leave its site in several directions. A metal's expansion is an estimate, corrected by the finer mesh's stress and a guessed stiffness, and can differ by 0.05 Å from its relaxed structure's.", "segregation_energy_on_the_site_nearest_the_fault's_middle_eV": {"r2SCAN": -0.111, "PBEsol": -0.1, "RPBE": -0.124}, "agreement": "The methods agree on the sign. They span 0.024, or 21% of their mean size.", "lowest_site_near_the_fault": {"height_ang": -2.08, "segregation_energy_eV": {"r2SCAN": -0.119, "PBEsol": -0.101, "RPBE": -0.111}}, "sites": [{"height_ang": -0.67, "segregation_energy_eV": {"r2SCAN": -0.111, "PBEsol": -0.1, "RPBE": -0.124}, "r2SCAN": {"without_the_guest": {"neighbours_ang": "1 Ta at 2.810, 2 Ta at 2.856, 2 Ta at 2.862, 1 Ta at 2.909, 4 Ta at 3.054, 1 Ta at 3.258, 2 Ta at 3.385", "bader_charge_e": 0.02}, "neighbours_ang": "1 Ta at 2.849, 2 Ta at 2.940, 2 Ta at 2.950, 1 Ta at 3.004, 2 Ta at 3.121, 2 Ta at 3.127, 1 Ta at 3.345, 2 Ta at 3.433", "move_off_the_site_ang": 0.03, "bader_charge_e": 0.2, "segregation_on_the_coarser_mesh_eV": -0.106}}, {"height_ang": -2.08, "segregation_energy_eV": {"r2SCAN": -0.119, "PBEsol": -0.101, "RPBE": -0.111}, "r2SCAN": {"without_the_guest": {"neighbours_ang": "1 Ta at 2.810, 1 Ta at 2.824, 2 Ta at 2.843, 2 Ta at 2.856, 2 Ta at 2.862, 1 Ta at 3.281, 2 Ta at 3.289, 2 Ta at 3.385", "bader_charge_e": -0.04}, "neighbours_ang": "1 Ta at 2.875, 2 Ta at 2.924, 1 Ta at 2.931, 2 Ta at 2.940, 1 Ta at 2.971, 1 Ta at 2.982, 3 Ta at 3.342, 2 Ta at 3.411", "move_off_the_site_ang": 0.04, "bader_charge_e": 0.19, "segregation_on_the_coarser_mesh_eV": -0.124}}, {"height_ang": -3.38, "segregation_energy_eV": {"r2SCAN": 0.049}, "r2SCAN": {"without_the_guest": {"neighbours_ang": "2 Ta at 2.843, 3 Ta at 2.862, 2 Ta at 2.868, 1 Ta at 2.909, 1 Ta at 3.258, 2 Ta at 3.289, 2 Ta at 3.301, 1 Ta at 3.318", "bader_charge_e": 0.02}, "neighbours_ang": "3 Ta at 2.924, 2 Ta at 2.944, 2 Ta at 2.950, 1 Ta at 3.026, 5 Ta at 3.331, 1 Ta at 3.373", "move_off_the_site_ang": 0.02, "bader_charge_e": 0.14, "segregation_on_the_coarser_mesh_eV": 0.05}}, {"height_ang": -7.44, "segregation_energy_eV": {"r2SCAN": -0.012}, "r2SCAN": {"without_the_guest": {"neighbours_ang": "7 Ta at 2.862, 1 Ta at 2.866, 3 Ta at 3.302, 3 Ta at 3.309", "bader_charge_e": 0.0}, "neighbours_ang": "1 Ta at 2.932, 5 Ta at 2.945, 1 Ta at 2.955, 1 Ta at 2.972, 2 Ta at 3.334, 3 Ta at 3.355, 1 Ta at 3.361", "move_off_the_site_ang": 0.01, "bader_charge_e": 0.14, "segregation_on_the_coarser_mesh_eV": -0.011}}, {"height_ang": -8.79, "role": "the reference", "stands_at_eV": 0.0, "r2SCAN": {"without_the_guest": {"neighbours_ang": "8 Ta at 2.862, 6 Ta at 3.307", "bader_charge_e": 0.0}, "neighbours_ang": "2 Ta at 2.938, 4 Ta at 2.943, 2 Ta at 2.957, 4 Ta at 3.349, 2 Ta at 3.355", "move_off_the_site_ang": 0.0, "bader_charge_e": 0.13}}], "relaxation_volume_at_the_reference_from_the_cell's_pressure_r2SCAN_ang3": 7.9, "clean_fault_r2SCAN": {"energy_mJ_per_m2": 255, "expansion_along_the_normal_ang": 0.04, "volume_for_each_site_ang3": 18.09}, "perfect_crystal_r2SCAN": {"space_group": "Im-3m (229)", "unstrained_cell_to_which_the_indices_refer": {"a_ang": 3.305, "b_ang": 3.305, "c_ang": 3.305, "alpha": 90.0, "beta": 90.0, "gamma": 90.0}, "bulk_modulus_at_fixed_shape_and_sites_GPa": 200}, "structures_r2SCAN": {"about": "The atoms are those nearest the guest, in Å from it, with z along the fault's normal.", "cell_ang": [[0.0, -9.348, 0.0], [8.587, 4.674, 0.0], [0.0, 0.0, 35.15]], "at_a_height_of_-0.67_ang": ["La 0.000 0.000 0.000", "Ta -0.535 0.000 2.798", "Ta 0.866 -2.386 -1.485", "Ta 0.866 2.386 -1.485", "Ta -2.949 0.000 -0.043", "Ta 2.951 0.000 0.001", "Ta -1.055 0.000 -2.812", "Ta -1.468 2.390 1.368", "Ta -1.468 -2.390 1.368", "Ta 1.502 -2.383 1.357", "Ta 1.502 2.383 1.357", "Ta 1.845 0.000 -2.790", "Ta -2.035 2.360 -1.440", "Ta -2.035 -2.360 -1.440", "Ta 2.335 0.000 2.763", "Ta -3.378 0.000 2.727", "Ta 3.699 -2.335 -1.427", "Ta 3.699 2.335 -1.427", "Ta -0.002 -4.674 -0.027", "Ta 0.407 -2.340 4.065", "Ta 0.407 2.340 4.065", "Ta -0.074 -2.342 -4.118", "Ta -0.074 2.342 -4.118", "Ta -3.911 0.000 -2.742", "Ta -4.276 2.337 1.339", "Ta -4.276 -2.337 1.339", "Ta -2.462 2.340 4.059", "Ta -2.462 -2.340 4.059"], "at_the_reference": ["La 0.000 0.000 0.000", "Ta 2.938 0.000 0.001", "Ta -2.938 0.000 -0.001", "Ta 0.974 -2.402 -1.393", "Ta -0.974 2.402 1.393", "Ta 0.974 2.402 -1.393", "Ta -0.974 -2.402 1.393", "Ta 0.979 0.000 2.791", "Ta -0.979 0.000 -2.791", "Ta 1.937 -2.360 1.376", "Ta -1.937 2.360 -1.376", "Ta 1.937 2.360 1.376", "Ta -1.937 -2.360 -1.376", "Ta 1.931 0.000 -2.744", "Ta -1.931 0.000 2.744", "Ta -3.804 2.331 1.356", "Ta 3.804 -2.331 -1.356", "Ta -3.804 -2.331 1.356", "Ta 3.804 2.331 -1.356", "Ta 0.000 -4.674 0.000", "Ta 3.819 0.000 2.710", "Ta -3.819 0.000 -2.710", "Ta -0.003 -2.337 4.071", "Ta 0.003 -2.337 -4.071", "Ta -0.003 2.337 4.071", "Ta 0.003 2.337 -4.071"]}, "run_times": ["r²SCAN relaxation of the perfect crystal, in the DFT code (1 atoms): 18 s on 8 vCPUs (AMD EPYC).", "a search of a boundary's structures on the learned potential PET-MAD (26 atoms): 58 s on 16 vCPUs (AMD EPYC).", "r²SCAN relaxation of a fault, with single points of it and of the perfect crystal, in the DFT code, in which at least one calculation stopped for want of memory (26 atoms): 2,275 s on 16 vCPUs (AMD EPYC).", "a search of a guest's sites and forms on the learned potential PET-MAD (156 atoms): 49 s on 16 vCPUs (AMD EPYC).", "r²SCAN runs of the wide cell without a guest, in the DFT code, 2 runs (156 atoms): 343 to 1,662 s each on 16 vCPUs (AMD EPYC).", "r²SCAN relaxation and single point of a guest at one site, in the DFT code, 5 runs (156 atoms): 2,969 to 4,565 s each on 32 vCPUs (AMD EPYC, Intel Xeon).", "PBEsol search for the perfect crystal's volume, in the DFT code (1 atoms): 7 s on 8 vCPUs (AMD EPYC).", "PBEsol single points on r²SCAN's structures, in the DFT code, 3 runs (156 atoms): 1,235 to 1,749 s each on 32 vCPUs (AMD EPYC).", "RPBE search for the perfect crystal's volume, in the DFT code (1 atoms): 6 s on 8 vCPUs (AMD EPYC).", "RPBE single points on r²SCAN's structures, in the DFT code, 3 runs (156 atoms): 1,426 to 1,738 s each on 32 vCPUs (AMD EPYC)."]}